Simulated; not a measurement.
{"formula": "TiAgSn", "space_group": "P6_3/mmc", "property": "magnetic ground state among collinear orders", "method": {"name": "r²SCAN", "program": "dft", "known_error": "On metals with no moment on V to Ni or in an f shell in our tests, it told rightly whether a magnet has a net moment or is an antiferromagnet in 4 of 7, gave moments to 7 of 18 that have no magnetic order, and made weak magnets' moments several times too large. Its competing phases and elements may have used any of our builds. Put on one zero, their energies agreed within 0.13 meV per atom in nine of ten, but about one magnetic run in fifty ended in another state."}, "notes": ["The moments are spins alone, and a site's is that within a sphere whose radius is about 0.4 of its atom's shortest bond.", "The values with spin–orbit coupling rest on a further run, with no atom moved and the spins started along c. All the others leave it out."], "caution": "Some of these results are doubtful; see the notes after them.", "values": {"magnetic_order": "antiferromagnetic", "kind_of_order_is_decided_in_this_method": true, "net_moment_μB_per_formula_unit": 0.0, "site_moments_μB": {"Ti": [0.94, -0.94]}, "with_spin_orbit": {"sizes_of_spin_moments_μB": {"Ti": 0.95}}, "without_it_on_the_same_k_points": {"sizes_of_spin_moments_μB": {"Ti": 0.95}}, "list_of_orders": [{"order": "the ground state's order (spins opposed in all of the Ti–Ti pairs at 3.03 Å and 2/3 at 4.64 Å)", "energy_meV_per_magnetic_atom": -30}, {"order": "spins opposed in none of the Ti–Ti pairs at 3.03 Å and 2/3 at 4.64 Å", "energy_meV_per_magnetic_atom": -12.2}, {"order": "spins opposed in half of the Ti–Ti pairs at 3.03 Å and 2/3 at 4.64 Å (0.6 μB on Ti)", "energy_meV_per_magnetic_atom": -4.1}, {"order": "no moments", "energy_meV_per_magnetic_atom": 0}]}, "structure": {"cell": {"a": 4.652, "c": 6.097}, "sites": [["Ti", "2a", 0, 0, 0], ["Ag", "2c", "1/3", "2/3", 0.25], ["Sn", "2d", "1/3", "2/3", 0.75]], "relaxed_in": "r²SCAN", "starting_structure": "a guess, made by putting other elements into a known structure and scaling its cell"}, "ground_state": {"method": "r²SCAN", "program": "dft", "energy_above_hull_meV_per_atom": 169}, "notes_on_the_results": {"notes": ["By their coarse meshes of k-points, the list's energies can be several meV off.", "The crystal's relaxation began in space group P6_3mc with 6 atoms in the primitive cell, and ended within 0.03 Å of the higher symmetry of space group P6_3/mmc.", "Spins are opposed in all of the Ti–Ti pairs at 3.05 Å. The spins form alternating (102) layers, 2.4 Å apart. Only some starts reach its moments, and DFT often gives such a metal moments that the real one lacks, so this one's may not be real.", "This is the lowest state found from nine collinear starts. The list's distances and energies, per Ti, are from rougher runs with fewer k-points, on the structure relaxed from parallel spins. With the two compared states relaxed and with the full k-points, this state lies 32 meV per Ti below the state without moments.", "In its magnetic order, a distortion shifts atoms by up to 0.01 Å, which is averaged out in the structure that is given."]}}